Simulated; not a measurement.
{"series": "Single impacts of an atom at 25 eV on a monolayer of WSe₂, along the normal, aimed at a point 0.1 Å from the highest W atom", "what_changes": "the projectile", "about": "These values are gathered from the members' own records, and the series may have further members that aren't given here. A pair of members is compared in the methods that have both. The methods disagree on it if two put it in opposite orders, each by more than any stated margin, and it's otherwise too close to tell if one is within that margin. Signs are counted likewise. A percentage is null where the mean size is within the margin. Agreement between methods doesn't show that they're right.", "quantities": [{"quantity": "the share of its energy that the projectile takes away, in %", "methods_and_checks": ["Each value is from one trajectory of a neutral atom into a slab at rest, by Born–Oppenheimer dynamics in VASP in the functional that is named. It hasn't been checked against measurements. The periodic cells are small, which can change what leaves and the damage. Such cells were tested against much larger ones with Ar, on a learned potential. Where either cell lost an atom off its top, both lost as many in about 70%. The counts of broken bonds differed by 28% of their mean. Bonds are judged by distance."], "members": [{"member": "H", "note": "In r²SCAN: The H is reflected, and keeps 24.46 eV (97.9% of its energy). Nothing else leaves within 76 fs. No bond is left broken or new.", "r²SCAN": 97.9}, {"member": "Ar", "note": "In r²SCAN: The Ar is reflected, and keeps 6.00 eV (24.0% of its energy). Nothing else leaves within 313 fs. No bond is left broken or new.", "r²SCAN": 24.0}, {"member": "Kr", "note": "In r²SCAN: The Kr is reflected, and keeps 4.02 eV (16.1% of its energy). Nothing else leaves within 702 fs. No bond is left broken or new. Its own record lists a doubt.", "r²SCAN": 16.1}, {"member": "Xe", "note": "In r²SCAN: The Xe is reflected, and keeps 3.95 eV (15.8% of its energy). Nothing else leaves within 360 fs. No bond is left broken or new.", "r²SCAN": 15.8}]}, {"quantity": "the projectile's greatest depth beneath the host's highest atom, in Å", "methods_and_checks": ["Each value is from one trajectory of a neutral atom into a slab at rest, by Born–Oppenheimer dynamics in VASP in the functional that is named. It hasn't been checked against measurements."], "members": [{"member": "H", "r²SCAN": 0.85}, {"member": "Ar", "r²SCAN": -0.18}, {"member": "Kr", "note": "Its own record lists a doubt.", "r²SCAN": -0.37}, {"member": "Xe", "r²SCAN": -0.55}]}, {"quantity": "the greatest kinetic energy of any of the slab's atoms, in eV", "methods_and_checks": ["Each value is from one trajectory of a neutral atom into a slab at rest, by Born–Oppenheimer dynamics in VASP in the functional that is named. It hasn't been checked against measurements."], "members": [{"member": "H", "r²SCAN": 0.54}, {"member": "Ar", "r²SCAN": 2.83}, {"member": "Kr", "note": "Its own record lists a doubt.", "r²SCAN": 3.08}, {"member": "Xe", "r²SCAN": 2.59}]}, {"quantity": "the potential energy at the step with the greatest force on the projectile, in eV", "methods_and_checks": ["Single points in VASP on structures from one r²SCAN trajectory for each member, counted from the slab at rest and the projectile far away. All the methods share those structures, and what an impact leaves is partly chance, so their agreement doesn't make a jump between members a trend. No such energy has been checked against a measurement."], "members": [{"member": "H", "r²SCAN": 24.67, "r²SCAN+rVV10": 24.65, "PBEsol": 24.63, "RPBE": 25.13}, {"member": "Ar", "r²SCAN": 17.21, "r²SCAN+rVV10": 17.0, "PBEsol": 15.81, "RPBE": 17.77}, {"member": "Kr", "note": "Its own record lists a doubt.", "r²SCAN": 14.7, "r²SCAN+rVV10": 14.48, "PBEsol": 13.41, "RPBE": 15.04}, {"member": "Xe", "r²SCAN": 14.75, "r²SCAN+rVV10": 14.46, "PBEsol": 13.3, "RPBE": 15.06}], "agreement": {"margin": 0.2, "all methods": {"on_each_member's_sign": {"agree": 4, "disagree": 0}, "on_each_pair's_order": {"agree": 5, "disagree": 0, "too_close_to_tell": 1}}, "r²SCAN+rVV10 against r²SCAN": {"on_each_member's_sign": {"agree": 4, "disagree": 0}, "on_each_pair's_order": {"agree": 5, "disagree": 0, "too_close_to_tell": 1}, "mean_difference": -0.185, "mean_absolute_difference_as_percent_of_the_mean_size": 1.0, "mean_absolute_difference_in_changes_between_members_as_percent_of_their_mean_size": 2.5}, "PBEsol against r²SCAN": {"on_each_member's_sign": {"agree": 4, "disagree": 0}, "on_each_pair's_order": {"agree": 5, "disagree": 0, "too_close_to_tell": 1}, "mean_difference": -1.05, "mean_absolute_difference_as_percent_of_the_mean_size": 5.9, "mean_absolute_difference_in_changes_between_members_as_percent_of_their_mean_size": 13.4}, "RPBE against r²SCAN": {"on_each_member's_sign": {"agree": 4, "disagree": 0}, "on_each_pair's_order": {"agree": 5, "disagree": 0, "too_close_to_tell": 1}, "mean_difference": 0.417, "mean_absolute_difference_as_percent_of_the_mean_size": 2.3, "mean_absolute_difference_in_changes_between_members_as_percent_of_their_mean_size": 2.7}}}]}